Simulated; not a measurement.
{"subject": "Segregation of Al to the Σ3 (111)[1-10] symmetric tilt boundary of Rh (fcc)", "series": ["Guests at the Σ3 (111)[1-10] symmetric tilt boundary of Rh (fcc), in which the guest changes", "Al at the grain boundaries of Rh (fcc), in which the boundary changes", "Al at the Σ3 (111)[1-10] symmetric tilt boundary of fcc metals, in which the host changes"], "method": "Plane-wave PAW r²SCAN, at a cutoff of 450 eV, with no spin–orbit coupling, zero-point energy or entropy. The periodic cell has 144 sites and one guest for every 0.75 nm² of the boundary, 9.3 Å from its images. Its size is fixed, and its second boundary, whose atoms are held, is 13.2 Å away. The learned potential PET-MAD proposed forms at the boundary from 15 starts. r²SCAN relaxed 2 of those forms, mostly the likeliest to be lowest. The perfect crystal, in a cell of 108 sites, was searched likewise. The starts had the guest both on sites and in holes, and an atom that it replaces goes to the perfect crystal. A guest beside a vacancy wasn't tried, and a large one may lie lower there. Relaxations ran to 0.015 eV/Å, looser than the program's default, on 6 k-points with a Gaussian smearing of 0.25 eV. Each energy is a single point on 30 k-points, at a smearing of 0.15 eV, with a search for lower electronic states, extrapolated to no smearing. In those the program solves a few k-points and interpolates to the rest, which isn't its default, and the search's trials take a coarser mesh. The other cells' meshes are about as dense. The other methods are such single points on r²SCAN's lowest structures, scaled to their own volume of Rh: PBEsol (360 eV, lengths × 0.9943) and RPBE (360 eV, lengths × 1.0142). Neighbours are an element's atoms up to 1.25 times as far as its nearest. A segregation energy is a form's energy less that of the guest's lowest form in the perfect crystal, so a negative one means that the boundary binds it. Whether the guest would dissolve or precipitate isn't tested.", "known_errors": "In our tests on 14 cases in metals, twice the area moved the lowest segregation energy by 0.04 eV on average (6% of the mean size, and at most 0.20 eV), and the change in the work of separation by 0.05 eV on average (5% of the mean size, and at most 0.39 eV). Harder searches on other potentials found a form over 0.05 eV lower, in the bulk or at the boundary, in none of 40 random cases, and on the faces in 1 of 40.", "lab_check": "This sort missed its lab check, of segregation energies in metals. Differences between guests' enthalpies in one metal were off by 0.43 eV, or 139% of their measured size. The median of three of our higher-energy boundaries stood for a polycrystal. Ours is the lowest site's energy at 0 K, while a measurement is made hot, and averages over many sites.", "clean_boundary": {"method": "r²SCAN", "crystal": "fcc", "sigma": 3, "disorientation_deg": 60.0, "energy_J_m2": 0.133, "excess_volume_A": 0.0, "work_of_separation_J_m2": 4.39, "roomiest_hole_radius_A": 1.9, "roomiest_hole_radius_in_the_bulk_A": 1.9, "repeat_in_coincidence_cells": 1, "found_by": "A search of 3,485 trials on interatomic potentials, ranked by the learned PET-MAD, varied the grains' slide, the boundary's number of atoms and its repeat, at the crystal's composition. r²SCAN relaxed the lowest candidates, and this is the lowest of those that ended soundly, or the simplest that ties with it."}, "in_the_perfect_crystal": [{"form": "in place of Rh", "r²SCAN": {"site_without_the_guest": {"neighbours": "12 Rh at a mean 2.69 Å", "Voronoi_volume_A3": 13.7}, "guest_to_neighbours_A": {"Rh": [2.68, 2.68, 2.68, 2.68, 2.68, 2.68, 2.68, 2.68, 2.68, 2.68, 2.68, 2.68]}, "guest_Voronoi_volume_A3": 13.6, "largest_move_of_the_host_A": 0.01, "guest_Bader_charge_e": 2.13}}], "at_the_boundary": [{"form": "in place of Rh, 2.2 Å from the plane", "such_places_per_nm2": 31.98, "r²SCAN": {"site_without_the_guest": {"neighbours": "12 Rh at a mean 2.69 Å", "Voronoi_volume_A3": 13.7}, "guest_to_neighbours_A": {"Rh": [2.67, 2.67, 2.67, 2.67, 2.67, 2.67, 2.67, 2.67, 2.68, 2.69, 2.69, 2.69]}, "guest_Voronoi_volume_A3": 13.5, "largest_move_of_the_host_A": 0.03, "guest_Bader_charge_e": 2.13, "segregation_energy_eV": -0.09}}, {"form": "in place of Rh, on the plane", "such_places_per_nm2": 15.99, "r²SCAN": {"site_without_the_guest": {"neighbours": "12 Rh at a mean 2.69 Å", "Voronoi_volume_A3": 13.8}, "guest_to_neighbours_A": {"Rh": [2.68, 2.68, 2.68, 2.68, 2.68, 2.68, 2.68, 2.68, 2.68, 2.68, 2.68, 2.68]}, "guest_Voronoi_volume_A3": 13.6, "largest_move_of_the_host_A": 0.02, "guest_Bader_charge_e": 2.11, "segregation_energy_eV": -0.07}}], "lowest_form": {"segregation_energy_eV": {"r²SCAN": -0.09, "PBEsol": -0.08, "RPBE": -0.07}, "agreement": "The methods agree on the sign. In r²SCAN, PBEsol and RPBE the boundary binds the guest. They span 0.02 eV, or 22% of the largest."}, "cohesion": {"method": "The cell is parted at the weakest cut that was found for the clean boundary (others may be as weak) by 13 Å of vacuum, with a dipole correction, and relaxed. The change in the work of separation is the guest's energy on the faces less that in its lowest form at the boundary (Rice and Wang's measure), so a positive one strengthens it and a negative one embrittles it. This is ideal brittle parting, with no plasticity, and it matters only as far as the guest gathers there. r²SCAN relaxed 2 of the potential's forms on the faces.", "lab_check": "This sort passed its lab check, of the sign of a guest's effect on cohesion in metals. Most of those measurements are loose, and the size of the change is unchecked.", "doubts": ["Some of these results are doubtful; see the notes after them."], "with_the_guest_in_its_lowest_form_on_or_just_under_either_face": {"form": "in place of Rh, 2.1 Å beneath the outermost plane of a face", "r²SCAN": {"site_without_the_guest": {"neighbours": "12 Rh at a mean 2.68 Å", "Voronoi_volume_A3": 13.5}, "guest_to_neighbours_A": {"Rh": [2.61, 2.61, 2.61, 2.67, 2.67, 2.67, 2.67, 2.67, 2.67, 2.69, 2.69, 2.69]}, "guest_Voronoi_volume_A3": 13.3, "largest_move_of_the_host_A": 0.03, "guest_Bader_charge_e": 2.18, "change_in_work_function_eV": -0.04, "segregation_energy_eV": -0.29}, "change_in_work_of_separation_eV_per_guest": {"r²SCAN": -0.2, "PBEsol": -0.18, "RPBE": -0.2}, "at_this_coverage": {"r²SCAN": {"J_m2": -0.04, "percent_of_the_clean_work": -1.0}}, "agreement": "The methods agree on the sign. In r²SCAN, PBEsol and RPBE it lowers the work of separation of the boundary. They span 0.02 eV, or 10% of the largest."}, "with_the_guest_left_where_that_cut_finds_it": "the same form", "notes_on_the_results": {"doubts": ["In r²SCAN, on the faces, the cell without the guest is magnetic, which may be an artefact."]}}, "structure": {"about": "The lowest form at the boundary, relaxed in r²SCAN, in Å, from the guest outwards. The boundary is normal to z.", "cell": [[8.062, 4.655, 0.0], [-8.062, 4.655, 0.0], [0.0, 0.0, 26.337]], "atoms": "Al 0.00 0.00 0.00; Rh -1.34 2.31 -0.01; Rh 1.33 -2.31 -0.01; Rh -2.67 0.00 -0.01; Rh -1.33 -2.31 -0.01; Rh 1.33 2.31 -0.01; Rh 2.67 0.00 -0.01; Rh 0.00 1.55 2.18; Rh 1.34 -0.78 2.18; Rh -1.35 -0.78 2.18; Rh -1.34 0.77 -2.20; Rh 0.00 -1.55 -2.20; Rh 1.34 0.77 -2.20; Rh 2.69 1.55 2.18; Rh -2.69 1.55 2.18; Rh 0.00 -3.10 2.18; Rh -2.68 -1.55 -2.20; Rh 2.69 -1.55 -2.20; Rh 0.00 3.10 -2.20; Rh 0.00 0.00 4.37; Rh 1.34 3.88 2.19; Rh 4.03 -0.78 2.19; Rh 2.69 -3.10 2.19; Rh -1.34 3.88 2.19; Rh -4.03 -0.78 2.18; Rh 4.03 2.33 -0.01; Rh -4.03 2.33 -0.01; Rh 0.00 -4.65 -0.01; Rh -4.03 0.78 -2.20; Rh -1.34 -3.88 -2.20; Rh -2.69 3.10 -2.20; Rh 1.34 -3.88 -2.20; Rh 4.03 0.78 -2.20; Rh -1.34 -0.77 -4.40; Rh 1.34 -0.77 -4.40; Rh 0.00 1.55 -4.40; Rh -1.34 2.33 4.39; Rh 1.34 -2.33 4.39; Rh -2.69 0.00 4.39; Rh -1.34 -2.33 4.39; Rh 2.69 0.00 4.39; Rh 1.35 2.33 4.39; Rh -5.37 0.00 -0.01; Rh 5.38 0.00 -0.01; Rh -2.69 1.56 -4.41; Rh 0.00 -3.11 -4.41; Rh 2.70 1.56 -4.41; Rh 5.37 1.55 2.18; Rh -5.37 -1.55 -2.20; Rh -2.68 -3.10 -4.40; Rh -4.03 -0.77 -4.40; Rh 2.68 -3.10 -4.40; Rh -1.34 3.88 -4.40; Rh 4.03 -0.77 -4.40; Rh 1.35 3.88 -4.40; Rh -4.03 -2.33 4.39; Rh 4.03 -2.33 4.39; Rh 0.00 0.00 -6.59; Rh 0.00 -1.55 6.57; Rh -1.34 0.78 6.57; Rh 1.34 0.78 6.57; Rh -5.37 0.00 4.39; Rh 5.38 0.00 4.39; Rh -1.34 -2.33 -6.60; Rh -2.68 0.00 -6.60; Rh 1.35 -2.33 -6.60; Rh -1.34 2.33 -6.60; Rh 2.69 0.00 -6.60; Rh 1.35 2.33 -6.60; Rh -2.69 -1.55 6.57; Rh 0.00 3.10 6.57; Rh 2.69 -1.55 6.57; Rh -1.34 -3.88 6.57; Rh -4.03 0.78 6.57; Rh 4.03 0.78 6.57; Rh 0.00 -4.65 -6.59; Rh -4.03 2.33 -6.59; Rh -4.03 -2.33 -6.59; Rh -5.37 0.00 -6.59; Rh 5.38 0.00 -6.59; Rh -5.37 -1.55 6.57; Rh 5.38 -1.55 6.57; Rh -1.34 -0.77 8.77; Rh 1.35 -0.77 8.77; Rh 0.00 1.55 8.77; Rh 0.01 -1.55 -8.78; Rh -1.34 0.78 -8.78; Rh 1.35 0.78 -8.78; Rh -8.06 0.00 4.39; Rh 0.00 -3.10 8.77; Rh -2.68 1.55 8.77; Rh 2.69 1.55 8.77; Rh -2.68 -1.55 -8.78; Rh 2.69 -1.55 -8.78; Rh 0.01 3.11 -8.78; Rh -6.72 0.78 6.57; Rh -2.69 -3.10 8.77; Rh -4.03 -0.77 8.77; Rh 4.03 -0.77 8.77; Rh -1.34 -3.88 -8.78; Rh -4.03 0.78 -8.78; Rh 1.35 -3.88 -8.78; Rh 4.04 0.78 -8.78; Rh -5.37 1.55 8.77; Rh -5.37 -1.55 -8.78; Rh 5.38 -1.55 -8.78; Rh 0.00 0.00 10.97; Rh -6.72 -0.77 8.77; Rh 6.72 -0.77 8.77; Rh -1.34 -0.77 -10.98; Rh 1.35 -0.77 -10.98; Rh 0.01 1.56 -10.98; Rh -1.34 -2.32 10.97; Rh -2.68 0.00 10.97; Rh -1.34 2.33 10.97; Rh 1.35 -2.32 10.97; Rh 2.69 0.00 10.97; Rh 1.35 2.33 10.97; Rh 0.01 -3.10 -10.98; Rh -2.68 1.56 -10.98; Rh 2.69 1.56 -10.98; Rh -4.02 -0.77 -10.98; Rh -2.68 -3.10 -10.98; Rh 2.69 -3.10 -10.98; Rh 4.04 -0.77 -10.98; Rh -4.03 -2.32 10.97; Rh 0.00 -4.65 10.97; Rh 4.04 -2.32 10.97; Rh -5.37 0.00 10.96; Rh 5.38 0.00 10.96; Rh -6.71 -0.77 -10.98; Rh 6.73 -0.77 -10.98; Rh 0.00 -1.55 13.15; Rh -1.34 0.78 13.15; Rh 1.35 0.78 13.15; Rh -2.68 -1.55 13.15; Rh 2.69 -1.55 13.15; Rh 0.00 3.11 13.15; Rh -1.34 -3.88 13.15; Rh -4.03 0.78 13.15; Rh 1.35 -3.88 13.15; Rh 4.04 0.78 13.15; Rh -5.37 -1.55 13.15; Rh 5.38 -1.55 13.15"}, "run_times": ["relaxations with the learned potential PET-MAD, which propose the guest's sites, 3 runs (108 to 144 atoms): 56 to 142 s each on 16 vCPUs (AMD EPYC).", "r²SCAN relaxation, 7 runs (108 to 144 atoms): 100 to 302 s each on 8 vCPUs (AMD EPYC).", "r²SCAN single point, with a search for lower electronic states, in the DFT code, 4 runs (108 to 144 atoms): 33 to 171 s each on one H200.", "r²SCAN single point, with a search for lower electronic states, in the DFT code, 3 runs (108 to 144 atoms): 384 to 929 s each on 16 vCPUs (AMD EPYC).", "PBEsol stresses of the perfect crystal, for its lattice, in the DFT code (1 atoms): 6 s on 16 vCPUs (AMD EPYC).", "PBEsol single point, with a search for lower electronic states, in the DFT code, 2 runs (108 atoms): 144 to 187 s each on 8 vCPUs (AMD EPYC).", "RPBE stresses of the perfect crystal, for its lattice, in the DFT code (1 atoms): 5 s on 16 vCPUs (AMD EPYC).", "RPBE single point, with a search for lower electronic states, in the DFT code, 2 runs (108 atoms): 247 to 301 s each on 8 vCPUs (AMD EPYC).", "r²SCAN single point, with a search for lower electronic states, in the DFT code (144 atoms): 61 s on one H100.", "PBEsol single point, with a search for lower electronic states, in the DFT code (144 atoms): 626 s on 16 vCPUs (AMD EPYC).", "PBEsol single point, with a search for lower electronic states, in the DFT code, 3 runs (144 atoms): 31 to 54 s each on one H200.", "RPBE single point, with a search for lower electronic states, in the DFT code (144 atoms): 518 s on 16 vCPUs (AMD EPYC).", "RPBE single point, with a search for lower electronic states, in the DFT code, 3 runs (144 atoms): 31 to 49 s each on one H200.", "r²SCAN relaxation, 3 runs (144 atoms): 736 to 1,108 s each on 16 vCPUs (AMD EPYC).", "r²SCAN relaxation (144 atoms): 31 s on one H200."]}